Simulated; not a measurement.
{"material": "P4₁2₁2 Ti₅Si₄(001) on Pnnm RuSb₂(101)", "family": "metals on semiconductors and insulators", "design": {"substrate": "RuSb2", "film": "Ti5Si4", "fit": 1}, "method": "One abrupt interface between two stoichiometric slabs in vacuum, at 0 K, with the film strained to the substrate. Indices are on the axes of each space group's standard setting. Each crystal was relaxed beforehand in r²SCAN+rVV10 in VASP. The learned potential PET-MAD ranked its faces and endings, and with D3 chose the arrangement, and but for magnetic metals and some other magnets set the film's thinning and inner displacements and each slab's far face, which DFT holds as they are. r²SCAN+rVV10 in our DFT code (PAW, 480 eV, dipole correction) relaxed up to 6 Å on each side of the interface, and the same atoms of each slab alone, for up to three pairs of endings. The values are those of the pair with the highest work of separation less the cost of its two cuts, which is the potential's less what the bare slabs gain in DFT. Band edges are those of the unstrained bulk crystals in HSE06, plus any spin–orbit shift from r²SCAN in VASP, lined up by the atoms' potentials in each slab's middle, and followed to the interface along any field there.", "check_against_measurements": {"summary": "The barriers were compared with published measurements on 249 pairs, whatever face was measured and with a pair's two barriers related by its measured gap, and were 0.45 eV off for electrons and 0.53 for holes (root mean square), with the largest misses on wide gaps. Their differences between two substrates under one metal beat predicting none, though for electrons only narrowly without the gaps of over 5 eV, but those between two metals on one substrate didn't: they were 0.44 eV off against 0.38, though 70% of those measured at 0.2 eV or more had the right sign. The works were compared with those of 62 pairs, mostly from liquid drops on ceramics or glass and then raised by 28% (the median by which the solid metals' calculated surface energies exceed their liquids' measured surface tensions), and were 0.76 J/m² too high on average, most of all on nitrides, SiC and diamond, and their differences were worse than predicting none (1.04 against 0.54 J/m²). The dipole is unchecked. Where two metals' barriers were calculated to differ by 0.65 eV or more, the measured difference was typically a third of that, so a ranking of metals is the calculation's, and may not hold in real contacts. The 25 electron barriers that were calculated at 0.6 eV or less, with 1.5 eV or more for holes, were 0.5 eV too low on average. About a fifth of the library was added after this comparison: most of its magnets, ordered alloys and semimetals, every crystal of over 24 atoms, and those with Pr, Nd or a noble gas. Eleven electron barriers with those metals, seven of them Cr's, were then 0.77 eV off, or 0.43 without Cr on BN, which was 2.2 eV too low. Three more were stopped unfinished.", "properties": {"electron barrier": {"bar": "missed, with an error in a change of substrate of 0.63 eV, against a bar of 0.40 and 1.31 for predicting no change", "least_change_taken_as_resolved": "0.65 eV"}, "hole barrier": {"bar": "missed, with an error in a change of substrate of 0.80 eV, against a bar of 0.40 and 1.71 for predicting no change", "least_change_taken_as_resolved": "0.8 eV"}}, "failed": {"a barrier's change between two metals on one substrate": "an error of 0.44 eV, against a bar of 0.40 and 0.38 for predicting no change", "work of separation": "an error in a change of 1.04 J/m², against a bar of 0.45 and 0.54 for predicting no change"}}, "known_limit": "Against measurements of liquid metals on crystals with a gap, this method's works of separation did worse than predicting no change. They are those of ideal, clean faces, and can be many times the measured ones, above all on diamond, SiC and nitrides.", "warnings": ["Only those faces of Ti₅Si₄ that have small cells were tried, so it may have one of lower energy.", "Nothing tests how far the two crystals would react in time, or whether this interface could be grown. Other faces, endings or oxygen contents can give very different values."], "caution": "Some of these results are doubtful; see the notes after them.", "substrate": {"formula": "RuSb2", "space_group": "Pnnm", "lattice_lengths_A": [5.96, 6.696, 3.201], "face": "(101)", "cells_in_the_ending": 1, "outer_planes_before_relaxing": "Sb₂, Ru₂ at 0.5 Å, Sb₂ at 1.0 Å, Sb₂ at 2.8 Å", "on_the_relaxed_bare_face": "each element's outermost atom lies at a depth of 0.0 Å for Sb and 0.6 Å for Ru", "hse06_gap_eV": 0.52, "r2scan_rvv10_gap_without_spin_orbit_coupling_eV": 0.17, "spin_orbit_coupling_included": true, "bare_ionisation_energy_eV": 4.88, "bare_electron_affinity_eV": 4.36}, "film": {"formula": "Ti5Si4", "space_group": "P4_12_12", "lattice_lengths_A": [6.679, 6.679, 12.144], "face": "(001)", "cells_in_the_ending": 1, "outer_planes_before_relaxing": "Ti, Ti at 0.4 Å, Si₂ at 0.9 Å, Ti₂ at 1.5 Å", "on_the_relaxed_bare_face": "each element's outermost atom lies at a depth of 0.0 Å for Ti and 0.4 Å for Si", "note": "The lattice lengths are the unstrained crystal's, and the bare levels the strained film's.", "bare_work_function_eV": 3.62}, "fit": "1 cell of Ti₅Si₄(001) on 1 of RuSb₂(101), with [010] along [010], in 45.3 Å² and 84 atoms; the film is strained by +1.3% and +0.3% in the plane and −0.2% along its normal", "values": {"electron_barrier_eV": 0.52, "hole_barrier_eV": 0.0, "work_of_separation_J_per_m2": 3.26, "shortest_distance_across_A": 2.37, "interface_dipole_eV": -1.26}, "standard_errors": {"electron_barrier_eV": 0.2, "hole_barrier_eV": 0.2, "interface_dipole_eV": 0.2}, "definitions": {"electron_barrier_eV": "The substrate's conduction edge less the Fermi level.", "hole_barrier_eV": "The Fermi level less the substrate's valence edge.", "work_of_separation_J_per_m2": "The energy to part the interface into two relaxed slabs, with the film still strained.", "shortest_distance_across_A": "The shortest distance between an atom of the substrate and one of the film.", "interface_dipole_eV": "How far joining raises the film's levels against the substrate's, from where a common vacuum level puts them.", "standard_errors": "Rough allowances for tied endings, a field in a slab, charge in r²SCAN's bands or a semimetal's gap on the k-mesh. They aren't statistical, and leave out the method's own error."}, "search": ["the learned potential PET-MAD, with D3's dispersion, relaxed 48 placings of 3 pairs of endings, and has a work of separation of 3.58 J/m² for this one", "RuSb₂ ends, before relaxing and in one cell of its face, in Sb₂, Ru₂ at 0.5 Å, Sb₂ at 1.0 Å, Sb₂ at 2.8 Å", "Ti₅Si₄ ends, before relaxing and in one cell of its face, in Ti, Ti at 0.4 Å, Si₂ at 0.9 Å, Ti₂ at 1.5 Å", "Ti₅Si₄ is chiral, and the search may have laid it in either hand"], "other_endings": ["in the same DFT with Ti₅Si₄ ending in Ti, Si₂ at 0.5 Å, Ti₂ at 1.1 Å, Si₂ at 1.8 Å, which ranks 0.41 J/m² behind: electron barrier 0.09 eV, hole barrier 0.43 eV, dipole −0.04 eV and work of separation 2.84 J/m², with a bare work function of 4.41 eV for Ti₅Si₄ and Si–Ru nearest across (its joined cell's furthest atom, of Sb, moved 0.27 Å; less sure, for a field in a slab and states deep in a bare slab's gap)", "in the same DFT with Ti₅Si₄ ending in Si, Ti at 0.4 Å, Ti at 0.8 Å, Ti at 1.2 Å (the cut goes through a plane of Si₂, and leaves it partly filled, with Si), which ranks 0.47 J/m² behind: electron barrier 0.19 eV, hole barrier 0.33 eV, dipole −0.52 eV and work of separation 2.93 J/m², with a bare work function of 4.03 eV for Ti₅Si₄ and Si–Ru nearest across (its joined cell's furthest atom, of Sb, moved 0.47 Å; less sure, for a field in a slab and states deep in a bare slab's gap)"], "bonding": "shortest distance across 2.37 Å (Si–Ru, the film's atom first); contacts within 1.17 times their covalent radii and 0.7 Å of both atoms' shortest: Si–Ru 4.4 per nm² at 2.37–2.48 Å, Ti–Ru 11.0 per nm² at 2.54–3.04 Å, Ti–Sb 17.7 per nm² at 2.76–3.13 Å, Si–Sb 2.2 per nm² at 2.80 Å", "structure": {"cell_A": [[6.696, 0.0, 0.0], [0.0, 6.765, 0.0], [0.0, 0.0, 48.0]], "symbols": "Sb Sb Ru Ru Sb Sb Sb Sb Ru Ru Sb Sb Sb Sb Ru Ru Sb Sb Sb Sb Ru Ru Sb Sb Sb Sb Ru Ru Sb Sb Sb Sb Ru Ru Sb Sb Sb Sb Ru Ru Sb Sb Sb Sb Ru Ru Sb Sb Ti Si Si Ti Ti Si Si Ti Ti Ti Si Si Ti Ti Si Si Ti Ti Ti Si Si Ti Ti Si Si Ti Ti Ti Si Si Ti Ti Si Si Ti Ti", "substrate_atoms": 48, "positions_from_the_learned_potential_A": [[2.38, 2.92, 7.33], [0.98, 6.3, 7.34], [0.08, 3.94, 7.89], [3.27, 0.56, 7.9], [4.32, 4.94, 8.1], [5.73, 1.55, 8.11], [2.39, 1.38, 10.13], [0.96, 4.75, 10.13], [6.68, 2.31, 10.63], [3.36, 5.7, 10.63], [4.3, 3.31, 11.08], [5.75, 6.68, 11.08], [2.4, 6.62, 12.9], [0.95, 3.24, 12.9], [0.0, 0.81, 13.41], [3.35, 4.19, 13.41], [4.3, 1.76, 13.93], [5.75, 5.15, 13.93], [2.4, 5.1, 15.72], [0.95, 1.72, 15.72], [0.0, 6.06, 16.23], [3.35, 2.68, 16.23], [4.3, 0.25, 16.75], [5.75, 3.63, 16.75], [2.4, 3.59, 18.54], [0.95, 0.21, 18.54], [0.0, 4.54, 19.05], [3.35, 1.16, 19.05], [4.3, 5.5, 19.57], [5.75, 2.12, 19.57], [2.4, 2.07, 21.36], [0.95, 5.46, 21.36], [0.0, 3.03, 21.88], [3.35, 6.41, 21.88], [4.3, 3.99, 22.39], [5.75, 0.6, 22.39], [2.39, 0.55, 24.2], [0.92, 3.93, 24.2], [6.69, 1.55, 24.62], [3.34, 4.94, 24.58], [4.25, 2.45, 25.32], [5.76, 5.87, 25.32], [2.43, 4.93, 26.99], [0.94, 1.48, 27.16], [6.68, 5.87, 27.93], [3.34, 2.48, 27.96], [4.15, 6.75, 28.34], [5.63, 3.57, 28.02], [3.55, 5.87, 40.57], [5.41, 4.03, 40.67], [1.75, 0.94, 40.27], [3.59, 2.53, 39.84], [0.21, 5.84, 39.77], [4.99, 0.51, 39.13], [2.19, 4.43, 39.06], [0.23, 2.5, 38.78], [4.73, 4.7, 38.26], [2.6, 0.09, 37.83], [4.58, 2.19, 37.5], [0.56, 4.88, 37.36], [5.87, 0.08, 36.77], [2.57, 3.47, 36.72], [1.16, 1.52, 36.2], [3.89, 5.54, 36.0], [5.88, 3.53, 35.64], [3.69, 1.3, 35.26], [1.52, 5.89, 34.86], [6.2, 1.13, 34.49], [3.51, 3.86, 34.3], [1.56, 2.45, 33.79], [4.92, 5.88, 33.73], [0.16, 4.47, 33.14], [2.84, 0.45, 33.0], [4.89, 2.43, 32.62], [0.36, 0.26, 32.23], [2.52, 4.8, 31.84], [0.61, 2.8, 31.46], [4.56, 0.06, 31.43], [5.91, 4.85, 30.69], [2.57, 1.4, 30.62], [3.91, 3.42, 30.19], [1.22, 6.19, 29.94], [6.0, 1.42, 29.79], [1.42, 3.64, 29.21]], "relaxed_positions_A": [[2.38, 2.92, 7.33], [0.98, 6.3, 7.34], [0.08, 3.94, 7.89], [3.27, 0.56, 7.9], [4.32, 4.94, 8.1], [5.73, 1.55, 8.11], [2.39, 1.38, 10.13], [0.96, 4.75, 10.13], [6.68, 2.31, 10.63], [3.36, 5.7, 10.63], [4.3, 3.31, 11.08], [5.75, 6.68, 11.08], [2.4, 6.62, 12.9], [0.95, 3.24, 12.9], [0.0, 0.81, 13.41], [3.35, 4.19, 13.41], [4.3, 1.76, 13.93], [5.75, 5.15, 13.93], [2.4, 5.1, 15.72], [0.95, 1.72, 15.72], [0.0, 6.06, 16.23], [3.35, 2.68, 16.23], [4.3, 0.25, 16.75], [5.75, 3.63, 16.75], [2.4, 3.59, 18.54], [0.95, 0.21, 18.54], [0.0, 4.54, 19.05], [3.35, 1.16, 19.05], [4.3, 5.5, 19.57], [5.75, 2.12, 19.57], [2.4, 2.07, 21.36], [0.95, 5.46, 21.36], [0.0, 3.03, 21.88], [3.35, 6.41, 21.88], [4.3, 3.99, 22.39], [5.75, 0.6, 22.39], [2.37, 0.52, 24.19], [0.91, 3.92, 24.2], [6.69, 1.54, 24.64], [3.33, 4.92, 24.59], [4.23, 2.43, 25.32], [5.75, 5.87, 25.34], [2.4, 4.92, 26.98], [0.96, 1.44, 27.16], [6.68, 5.85, 27.98], [3.32, 2.48, 28.02], [4.14, 6.75, 28.36], [5.64, 3.54, 28.01], [3.55, 5.88, 40.62], [5.42, 4.03, 40.72], [1.75, 0.94, 40.33], [3.59, 2.53, 39.89], [0.21, 5.84, 39.83], [5.0, 0.51, 39.18], [2.19, 4.44, 39.11], [0.23, 2.51, 38.83], [4.74, 4.7, 38.32], [2.6, 0.09, 37.88], [4.58, 2.19, 37.56], [0.57, 4.89, 37.42], [5.88, 0.08, 36.83], [2.57, 3.47, 36.78], [1.16, 1.52, 36.26], [3.89, 5.54, 36.06], [5.88, 3.53, 35.7], [3.69, 1.3, 35.32], [1.52, 5.9, 34.92], [6.21, 1.14, 34.54], [3.51, 3.86, 34.35], [1.55, 2.45, 33.83], [4.91, 5.89, 33.79], [0.15, 4.47, 33.19], [2.85, 0.45, 33.05], [4.89, 2.43, 32.65], [0.36, 0.26, 32.27], [2.5, 4.8, 31.86], [0.6, 2.81, 31.5], [4.57, 0.06, 31.48], [5.91, 4.85, 30.71], [2.57, 1.41, 30.66], [3.92, 3.43, 30.22], [1.26, 6.2, 29.96], [6.0, 1.41, 29.83], [1.43, 3.65, 29.25]], "largest_force_eV_per_A": 0.037}, "notes_on_the_results": {"warnings": ["Alone, the slab of RuSb₂ has states deep in its gap, as a face that isn't fully reconstructed does. Its bare levels, the dipole and the work may therefore be far from a real surface's, and so may the line-up where the crystals hardly bond.", "The Fermi level has reached r²SCAN's own valence band, whose carriers hold it back, so the barriers are less sure. The edges are read just behind the relaxed atoms."]}, "run_times": ["structure search with the learned potential PET-MAD and D3 (84 atoms): 295 s on 16 vCPUs (AMD EPYC).", "r²SCAN+rVV10 potentials and edges of a bulk crystal in our DFT code (6 atoms): 5 s on 16 vCPUs (AMD EPYC).", "HSE06 band edges of a bulk crystal in our DFT code (6 atoms): 38 s on 16 vCPUs (Intel Xeon).", "r²SCAN+rVV10 relaxation of a slab in our DFT code, 7 runs (36 to 84 atoms): 50 to 389 s each on 16 vCPUs (AMD EPYC, Intel Xeon).", "r²SCAN+rVV10 single point of a slab in our DFT code, 7 runs (36 to 84 atoms): 31 to 258 s each on 16 vCPUs (AMD EPYC)."]}